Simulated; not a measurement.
{"formula": "Mn4AuS8", "space_group": "F-43m", "property": "magnetocrystalline anisotropy and orbital moments", "method": {"name": "r²SCAN with spin–orbit coupling, by second variation with a local stand-in for r²SCAN's exchange–correlation kernel in the spins' response", "program": "dft", "known_error": "We haven't tested its orbital moments against measurements."}, "notes": ["Orbital moments are means over a site's atoms, within atomic spheres, in second variation, and positive where parallel to the atom's spin.", "The finest k-mesh has 216 points, with 139 empty bands and a smearing of 0.1 eV.", "An element's sites are numbered as they come in the structure.", "The remaining notes are on the crystal's structure and ground state.", "Without a U, r²SCAN can turn an insulating sulfide or selenide with moments into a metal, as r²SCAN did GaV₄S₈ in our tests, though most such metals had no gap in HSE06 either.", "r²SCAN can give a metal moments that are too large, or that the real one lacks, and can choose the wrong order."], "structure": {"cell": {"a": 9.948}, "sites": [["Au", "4a", 0, 0, 0], ["Mn", "16e", 0.3794, 0.3794, 0.3794], ["S", "16e", 0.1387, 0.1387, 0.1387], ["S", "16e", 0.6169, 0.6169, 0.6169]], "relaxed_in": "r²SCAN", "starting_structure": "a guess, made by putting other elements into a known structure and scaling its cell"}, "values": {"anisotropy_constant_MJ_per_m3": null, "spin_magnetisation_T": 0.62, "orbital_moments_μB": {"spins along a": {"Au": 0.044, "Mn": -0.004, "S1": -0.003}}}, "ground_state": {"method": "r²SCAN", "program": "dft", "energy_above_hull_meV_per_atom": 43, "magnetic_order": "ferromagnetic"}, "notes_on_the_results": {"notes": ["Spin–orbit coupling is added to the collinear state by second variation. In r²SCAN the spin moments within atomic spheres are Au −0.11, Mn 3.32, S1 −0.13, S2 −0.12 μB.", "The crystal and its order are cubic, so to second order in the coupling no direction is favoured. The fourth-order constant that is left isn't calculated. In a metal it is usually some hundredths of a MJ/m³, but can be much more where an atom has a large orbital moment."]}, "run_times": {"this_property": ["r²SCAN single point with force-theorem magnetic anisotropy (13 atoms, 6×6×6 k-mesh, spin-polarised): 1.9 min on 4 vCPUs (AMD EPYC)."]}}